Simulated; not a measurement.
{"series": "Ordered monolayers: R–NH₂ → RNH₂*; bare monoclinic WO₃(001); 3.69 molecules per nm²", "what_changes": "the tail", "about": "These values are gathered from the members' own records, and the series may have further members that aren't given here. A pair of members is compared in the methods that have both. The methods disagree on it if two put it in opposite orders, each by more than any stated margin, and it's otherwise too close to tell if one is within that margin. Signs are counted likewise. A percentage is null where the mean size is within the margin. Agreement between methods doesn't show that they're right.", "quantities": [{"quantity": "the energy of the equation, per molecule, in eV", "methods_and_checks": ["Plane-wave PAW DFT in VASP 6.6.1, at 0 K with no vibrations. rev-vdW-DF2 relaxed the structures, and r²SCAN+rVV10, optB88-vdW and BEEF-vdW are single points on those. These calculations missed our marks against measured monolayers, as their changes of work function are off by 69 to 87%, mostly too negative, and their energies are unchecked. A second, harder search of 55 random layers found a packing over 0.1 eV lower for 3 of them, by up to 0.3 eV (16%). It moved their changes of work function, which depend strongly on the packing, by about 0.14 eV (12%) on average, and by up to 1.6 eV."], "members": [{"member": "R = butyl", "rev-vdW-DF2": -1.82, "r²SCAN+rVV10": -1.9, "optB88-vdW": -2.01, "BEEF-vdW": -1.36}, {"member": "R = phenyl", "rev-vdW-DF2": -1.5, "r²SCAN+rVV10": -1.63, "optB88-vdW": -1.73, "BEEF-vdW": -0.97}, {"member": "R = octyl", "rev-vdW-DF2": -2.11, "r²SCAN+rVV10": -2.21, "optB88-vdW": -2.46, "BEEF-vdW": -1.52}, {"member": "R = 1H,1H,2H,2H-perfluorodecyl", "rev-vdW-DF2": -2.2, "r²SCAN+rVV10": -2.43, "optB88-vdW": -2.75, "BEEF-vdW": -1.97}, {"member": "R = dodecyl", "rev-vdW-DF2": -2.45, "r²SCAN+rVV10": -2.55, "optB88-vdW": -2.94, "BEEF-vdW": -1.79}, {"member": "R = octadecyl", "rev-vdW-DF2": -2.98, "r²SCAN+rVV10": -3.07, "optB88-vdW": -3.68, "BEEF-vdW": -2.21}], "agreement": {"margin": 0.1, "all methods": {"on_each_member's_sign": {"agree": 6, "disagree": 0}, "on_each_pair's_order": {"agree": 13, "disagree": 1, "too_close_to_tell": 1}}, "r²SCAN+rVV10 against rev-vdW-DF2": {"on_each_member's_sign": {"agree": 6, "disagree": 0}, "on_each_pair's_order": {"agree": 14, "disagree": 0, "too_close_to_tell": 1}, "mean_difference": -0.122, "mean_absolute_difference_as_percent_of_the_mean_size": 5.6, "mean_absolute_difference_in_changes_between_members_as_percent_of_their_mean_size": 9.3}, "optB88-vdW against rev-vdW-DF2": {"on_each_member's_sign": {"agree": 6, "disagree": 0}, "on_each_pair's_order": {"agree": 14, "disagree": 0, "too_close_to_tell": 1}, "mean_difference": -0.418, "mean_absolute_difference_as_percent_of_the_mean_size": 19.2, "mean_absolute_difference_in_changes_between_members_as_percent_of_their_mean_size": 38.9}, "BEEF-vdW against rev-vdW-DF2": {"on_each_member's_sign": {"agree": 6, "disagree": 0}, "on_each_pair's_order": {"agree": 13, "disagree": 1, "too_close_to_tell": 1}, "mean_difference": 0.54, "mean_absolute_difference_as_percent_of_the_mean_size": 24.8, "mean_absolute_difference_in_changes_between_members_as_percent_of_their_mean_size": 35.8}}}, {"quantity": "the change of work function, in eV", "methods_and_checks": ["Plane-wave PAW DFT in VASP 6.6.1, at 0 K with no vibrations. rev-vdW-DF2 relaxed the structures, and r²SCAN+rVV10, optB88-vdW and BEEF-vdW are single points on those. These calculations missed our marks against measured monolayers, as their changes of work function are off by 69 to 87%, mostly too negative, and their energies are unchecked. A second, harder search of 55 random layers found a packing over 0.1 eV lower for 3 of them, by up to 0.3 eV (16%). It moved their changes of work function, which depend strongly on the packing, by about 0.14 eV (12%) on average, and by up to 1.6 eV."], "members": [{"member": "R = butyl", "rev-vdW-DF2": -2.13, "r²SCAN+rVV10": -2.15, "optB88-vdW": -2.14, "BEEF-vdW": -2.1}, {"member": "R = phenyl", "rev-vdW-DF2": -1.7, "r²SCAN+rVV10": -1.69, "optB88-vdW": -1.71, "BEEF-vdW": -1.68}, {"member": "R = octyl", "rev-vdW-DF2": -2.01, "r²SCAN+rVV10": -2.02, "optB88-vdW": -2.02, "BEEF-vdW": -1.99}, {"member": "R = 1H,1H,2H,2H-perfluorodecyl", "rev-vdW-DF2": -0.62, "r²SCAN+rVV10": -0.61, "optB88-vdW": -0.62, "BEEF-vdW": -0.57}, {"member": "R = dodecyl", "rev-vdW-DF2": -1.99, "r²SCAN+rVV10": -1.99, "optB88-vdW": -1.99, "BEEF-vdW": -1.96}, {"member": "R = octadecyl", "rev-vdW-DF2": -1.99, "r²SCAN+rVV10": -1.99, "optB88-vdW": -1.99, "BEEF-vdW": -1.96}], "agreement": {"margin": 0.3, "all methods": {"on_each_member's_sign": {"agree": 6, "disagree": 0}, "on_each_pair's_order": {"agree": 7, "disagree": 0, "too_close_to_tell": 8}}, "r²SCAN+rVV10 against rev-vdW-DF2": {"on_each_member's_sign": {"agree": 6, "disagree": 0}, "on_each_pair's_order": {"agree": 7, "disagree": 0, "too_close_to_tell": 8}, "mean_difference": -0.00167, "mean_absolute_difference_as_percent_of_the_mean_size": 0.5, "mean_absolute_difference_in_changes_between_members_as_percent_of_their_mean_size": 2.5}, "optB88-vdW against rev-vdW-DF2": {"on_each_member's_sign": {"agree": 6, "disagree": 0}, "on_each_pair's_order": {"agree": 7, "disagree": 0, "too_close_to_tell": 8}, "mean_difference": -0.005, "mean_absolute_difference_as_percent_of_the_mean_size": 0.3, "mean_absolute_difference_in_changes_between_members_as_percent_of_their_mean_size": 1.1}, "BEEF-vdW against rev-vdW-DF2": {"on_each_member's_sign": {"agree": 6, "disagree": 0}, "on_each_pair's_order": {"agree": 7, "disagree": 0, "too_close_to_tell": 8}, "mean_difference": 0.03, "mean_absolute_difference_as_percent_of_the_mean_size": 1.7, "mean_absolute_difference_in_changes_between_members_as_percent_of_their_mean_size": 2.1}}}]}